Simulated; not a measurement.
{"material": "I4/mmm Gd₂BiO₂(001) on Cmcm SnSe(010)", "family": "metals on semiconductors and insulators", "design": {"substrate": "SnSe Cmcm", "film": "Gd2BiO2", "fit": 1}, "method": "One abrupt interface between two stoichiometric slabs in vacuum, at 0 K, with the film strained to the substrate. Each crystal was relaxed beforehand in r²SCAN+rVV10 in VASP. The learned potential PET-MAD ranked its faces and endings, and with D3 chose the arrangement, and but for a ferromagnet set the film's thinning and inner displacements and each slab's far face, which DFT holds as they are. r²SCAN+rVV10 in our DFT code (PAW, 480 eV, dipole correction) relaxed up to 6 Å on each side of the interface, and the same atoms of each slab alone, for up to three pairs of endings. The values are those of the pair with the highest work of separation less what its two cuts cost in the potential. Band edges are those of the unstrained bulk crystals in HSE06, plus any spin–orbit shift from r²SCAN in VASP, lined up by the atoms' potentials in each slab's middle, and followed to the interface along any field there.", "check_against_measurements": {"summary": "The barriers were compared with published measurements on 249 pairs, whatever face was measured and with a pair's two barriers related by its measured gap, and were 0.45 eV off for electrons and 0.53 for holes (root mean square), with the largest misses on wide gaps. Their differences between two substrates under one metal beat predicting none, though for electrons only narrowly without the gaps of over 5 eV, but those between two metals on one substrate didn't: they were 0.44 eV off against 0.38, though 70% of those measured at 0.2 eV or more had the right sign. The works were compared with those of 62 pairs, mostly from liquid drops on ceramics or glass and then raised by 28% (the median by which the solid metals' calculated surface energies exceed their liquids' measured surface tensions), and were 0.76 J/m² too high on average, most of all on nitrides, SiC and diamond, and their differences were worse than predicting none (1.04 against 0.54 J/m²). The dipole is unchecked. Where two metals' barriers were calculated to differ by 0.65 eV or more, the measured difference was typically a third of that, so a ranking of metals is the calculation's, and may not hold in real contacts. The 25 electron barriers that were calculated at 0.6 eV or less, with 1.5 eV or more for holes, were 0.5 eV too low on average. About a fifth of the library was added after this comparison: most of its magnets, ordered alloys and semimetals, every crystal of over 24 atoms, and those with Pr, Nd or a noble gas. Eleven electron barriers with those metals, seven of them Cr's, were then 0.77 eV off, or 0.43 without Cr on BN, which was 2.2 eV too low. Three more were stopped unfinished.", "properties": {"electron barrier": {"bar": "missed, with an error in a change of substrate of 0.63 eV, against a bar of 0.40 and 1.31 for predicting no change", "least_change_taken_as_resolved": "0.65 eV"}, "hole barrier": {"bar": "missed, with an error in a change of substrate of 0.80 eV, against a bar of 0.40 and 1.71 for predicting no change", "least_change_taken_as_resolved": "0.8 eV"}}, "failed": {"a barrier's change between two metals on one substrate": "an error of 0.44 eV, against a bar of 0.40 and 0.38 for predicting no change", "work of separation": "an error in a change of 1.04 J/m², against a bar of 0.45 and 0.54 for predicting no change"}}, "warnings": ["The 4f electrons of Gd are held in the core, as for a trivalent atom.", "Nothing tests whether the two crystals would react, or whether this interface could be grown. Other faces, endings or oxygen contents can give very different values."], "caution": "Some of these results are doubtful; see the notes after them.", "substrate": {"formula": "SnSe", "space_group": "Cmcm", "lattice_lengths_A": [4.255, 11.738, 4.228], "face": "(010)", "cells_in_the_ending": 1, "outer_planes_before_relaxing": "SnSe, SnSe at 2.8 Å", "hse06_gap_eV": 0.49, "spin_orbit_coupling_included": true, "bare_ionisation_energy_eV": 4.45, "bare_electron_affinity_eV": 3.96}, "film": {"formula": "Gd2BiO2", "space_group": "I4/mmm", "lattice_lengths_A": [3.882, 3.882, 13.511], "face": "(001)", "cells_in_the_ending": 1, "outer_planes_before_relaxing": "Gd, O₂ at 1.1 Å, Gd at 2.3 Å", "bare_work_function_eV": 4.11}, "fit": "5 cells of Gd₂BiO₂(001) on 4 of SnSe(010), with [120] along [001], in 72.0 Å² and 114 atoms; the film is strained by −2.0% and −2.6% in the plane and +1.4% along its normal", "values": {"electron_barrier_eV": -0.21, "hole_barrier_eV": 0.69, "work_of_separation_J_per_m2": 1.61, "shortest_distance_across_A": 2.98, "interface_dipole_eV": 0.36}, "standard_errors": {"electron_barrier_eV": 0.21, "hole_barrier_eV": 0.21}, "definitions": {"electron_barrier_eV": "The substrate's conduction edge less the Fermi level.", "hole_barrier_eV": "The Fermi level less the substrate's valence edge.", "work_of_separation_J_per_m2": "The energy to part the interface into two relaxed slabs, with the film still strained.", "shortest_distance_across_A": "The shortest distance between an atom of the substrate and one of the film.", "interface_dipole_eV": "How far joining raises the film's levels against the substrate's, from where a common vacuum level puts them.", "standard_errors": "Rough allowances for tied endings, a field in a slab or charge in r²SCAN's bands. They aren't statistical, and leave out the method's own error."}, "search": ["the learned potential PET-MAD, with D3's dispersion, relaxed 32 placings of 2 pairs of endings, and has a work of separation of 1.81 J/m² for this one", "SnSe ends, before relaxing and in one cell of its face, in SnSe, SnSe at 2.8 Å", "Gd₂BiO₂ ends, before relaxing and in one cell of its face, in Gd, O₂ at 1.1 Å, Gd at 2.3 Å", "the potential has no spin, and was given Y in place of Gd"], "other_endings": ["in the same DFT with Gd₂BiO₂ ending in Bi, Gd at 2.3 Å, which ranks 1.13 J/m² behind: electron barrier 0.60 eV, hole barrier −0.11 eV, dipole +0.54 eV and work of separation 0.46 J/m²"], "bonding": "shortest distance across 2.98 Å (Gd–Se, the film's atom first); contacts within 1.17 times their covalent radii and 0.7 Å of both atoms' shortest: Gd–Se 12.5 per nm² at 2.98–3.34 Å, Gd–Sn 5.6 per nm² at 3.19–3.21 Å", "structure": {"cell_A": [[8.457, 0.0, 0.0], [0.0, 8.51, 0.0], [0.0, 0.0, 48.0]], "symbols": "Sn Se Se Sn Sn Se Se Sn Sn Se Se Sn Sn Se Se Sn Sn Se Se Sn Sn Se Se Sn Sn Se Se Sn Sn Se Se Sn Sn Se Se Sn Sn Se Se Sn Sn Se Se Sn Sn Se Se Sn Sn Se Se Sn Sn Se Se Sn Sn Se Se Sn Sn Se Se Sn Bi Gd O O Gd Bi Gd O O Gd Bi Gd O O Gd Bi Gd O O Gd Bi Gd O O Gd Bi Gd O O Gd Bi Gd O O Gd Bi Gd O O Gd Bi Gd O O Gd Bi Gd O O Gd", "substrate_atoms": 64, "positions_from_the_learned_potential_A": [[0.92, 8.34, 6.61], [3.19, 2.06, 6.85], [1.07, 8.43, 9.31], [3.02, 1.94, 9.55], [1.06, 2.13, 12.54], [3.17, 0.0, 12.79], [1.06, 2.13, 15.25], [3.17, 0.0, 15.49], [1.06, 0.0, 18.41], [3.17, 2.13, 18.66], [1.06, 0.0, 21.12], [3.17, 2.13, 21.36], [0.6, 2.11, 23.97], [3.14, 4.21, 24.75], [1.05, 2.09, 27.59], [3.0, 0.07, 27.3], [0.92, 4.09, 6.61], [3.19, 6.31, 6.85], [1.07, 4.18, 9.31], [3.02, 6.19, 9.55], [1.06, 6.38, 12.54], [3.17, 4.26, 12.79], [1.06, 6.38, 15.25], [3.17, 4.26, 15.49], [1.06, 4.26, 18.41], [3.17, 6.38, 18.66], [1.06, 4.26, 21.12], [3.17, 6.38, 21.36], [0.59, 6.35, 23.99], [3.12, 0.02, 24.71], [1.05, 6.38, 27.11], [3.27, 4.44, 27.34], [5.15, 8.34, 6.61], [7.42, 2.06, 6.85], [5.3, 8.43, 9.31], [7.25, 1.94, 9.55], [5.29, 2.13, 12.54], [7.4, 0.0, 12.79], [5.29, 2.13, 15.25], [7.4, 0.0, 15.49], [5.29, 0.0, 18.41], [7.4, 2.13, 18.66], [5.29, 0.0, 21.12], [7.4, 2.13, 21.36], [4.87, 2.11, 23.94], [7.3, 4.2, 24.74], [5.25, 2.11, 28.03], [7.35, 8.31, 27.3], [5.15, 4.09, 6.61], [7.42, 6.31, 6.85], [5.3, 4.18, 9.31], [7.25, 6.19, 9.55], [5.29, 6.38, 12.54], [7.4, 4.26, 12.79], [5.29, 6.38, 15.25], [7.4, 4.26, 15.49], [5.29, 4.26, 18.41], [7.4, 6.38, 18.66], [5.29, 4.26, 21.12], [7.4, 6.38, 21.36], [4.83, 6.35, 23.97], [7.28, 0.0, 24.7], [5.29, 6.35, 27.59], [7.63, 4.18, 27.33], [5.27, 2.11, 41.39], [6.11, 4.65, 38.94], [6.95, 2.95, 37.79], [4.42, 3.8, 37.78], [5.26, 2.1, 36.68], [6.11, 4.65, 34.44], [6.99, 7.21, 32.27], [4.4, 3.8, 31.13], [6.95, 2.98, 31.12], [6.05, 4.65, 30.05], [6.96, 7.21, 41.39], [7.8, 1.25, 38.94], [0.19, 8.05, 37.79], [6.11, 0.4, 37.78], [6.95, 7.21, 36.68], [7.8, 1.25, 34.44], [0.19, 3.83, 32.28], [6.14, 0.41, 31.13], [0.21, 8.07, 31.01], [7.79, 1.32, 30.04], [1.88, 0.4, 41.39], [2.73, 2.95, 38.94], [3.57, 1.25, 37.79], [1.03, 2.1, 37.78], [1.88, 0.4, 36.68], [2.73, 2.95, 34.44], [3.55, 5.51, 32.28], [1.04, 2.1, 31.14], [3.58, 1.22, 31.12], [2.74, 2.89, 30.05], [3.57, 5.51, 41.39], [4.42, 8.05, 38.94], [5.26, 6.35, 37.79], [2.72, 7.2, 37.78], [3.57, 5.5, 36.68], [4.42, 8.06, 34.44], [5.27, 2.1, 32.31], [2.74, 7.2, 31.03], [5.27, 6.36, 31.14], [4.49, 8.07, 30.04], [0.19, 3.81, 41.39], [1.03, 6.35, 38.94], [1.88, 4.65, 37.79], [7.8, 5.5, 37.78], [0.19, 3.8, 36.68], [1.04, 6.36, 34.44], [1.88, 0.37, 32.27], [7.8, 5.52, 31.04], [1.87, 4.64, 31.04], [1.04, 6.35, 30.01]], "relaxed_positions_A": [[0.92, 8.34, 6.61], [3.19, 2.06, 6.85], [1.07, 8.43, 9.31], [3.02, 1.94, 9.55], [1.06, 2.13, 12.54], [3.17, 0.0, 12.79], [1.06, 2.13, 15.25], [3.17, 0.0, 15.49], [1.06, 0.0, 18.41], [3.17, 2.13, 18.66], [1.06, 0.0, 21.12], [3.17, 2.13, 21.36], [0.62, 2.1, 24.04], [3.14, 4.23, 24.77], [1.01, 2.06, 27.6], [2.88, 0.05, 27.3], [0.92, 4.09, 6.61], [3.19, 6.31, 6.85], [1.07, 4.18, 9.31], [3.02, 6.19, 9.55], [1.06, 6.38, 12.54], [3.17, 4.26, 12.79], [1.06, 6.38, 15.25], [3.17, 4.26, 15.49], [1.06, 4.26, 18.41], [3.17, 6.38, 18.66], [1.06, 4.26, 21.12], [3.17, 6.38, 21.36], [0.64, 6.35, 24.02], [3.1, 0.05, 24.7], [1.02, 6.43, 27.03], [3.25, 4.48, 27.37], [5.15, 8.34, 6.61], [7.42, 2.06, 6.85], [5.3, 8.43, 9.31], [7.25, 1.94, 9.55], [5.29, 2.13, 12.54], [7.4, 0.0, 12.79], [5.29, 2.13, 15.25], [7.4, 0.0, 15.49], [5.29, 0.0, 18.41], [7.4, 2.13, 18.66], [5.29, 0.0, 21.12], [7.4, 2.13, 21.36], [4.89, 2.14, 24.1], [7.35, 4.2, 24.77], [5.21, 2.18, 28.12], [7.33, 8.26, 27.3], [5.15, 4.09, 6.61], [7.42, 6.31, 6.85], [5.3, 4.18, 9.31], [7.25, 6.19, 9.55], [5.29, 6.38, 12.54], [7.4, 4.26, 12.79], [5.29, 6.38, 15.25], [7.4, 4.26, 15.49], [5.29, 4.26, 18.41], [7.4, 6.38, 18.66], [5.29, 4.26, 21.12], [7.4, 6.38, 21.36], [4.83, 6.39, 24.07], [7.3, -0.01, 24.69], [5.28, 6.33, 27.56], [7.67, 4.18, 27.37], [5.24, 2.1, 41.52], [6.09, 4.64, 39.07], [6.93, 2.94, 37.91], [4.4, 3.79, 37.91], [5.24, 2.09, 36.81], [6.09, 4.65, 34.57], [6.96, 7.2, 32.37], [4.37, 3.79, 31.23], [6.93, 2.98, 31.21], [6.02, 4.63, 30.07], [6.94, 7.2, 41.52], [7.78, 1.24, 39.07], [0.17, 8.05, 37.91], [6.09, 0.39, 37.91], [6.93, 7.2, 36.81], [7.78, 1.24, 34.57], [0.18, 3.82, 32.39], [6.12, 0.4, 31.21], [0.18, 8.06, 31.08], [7.77, 1.32, 30.06], [1.86, 0.4, 41.52], [2.7, 2.94, 39.07], [3.55, 1.24, 37.91], [1.01, 2.09, 37.91], [1.86, 0.39, 36.81], [2.71, 2.94, 34.57], [3.53, 5.51, 32.38], [1.01, 2.09, 31.21], [3.56, 1.21, 31.21], [2.72, 2.87, 30.08], [3.55, 5.5, 41.52], [4.4, 8.05, 39.07], [5.24, 6.34, 37.91], [2.7, 7.2, 37.91], [3.55, 5.5, 36.81], [4.4, 8.05, 34.57], [5.25, 2.09, 32.43], [2.72, 7.19, 31.09], [5.24, 6.35, 31.19], [4.47, 8.07, 30.05], [0.17, 3.8, 41.52], [1.01, 6.34, 39.07], [1.86, 4.64, 37.91], [7.78, 5.49, 37.91], [0.16, 3.79, 36.81], [1.02, 6.35, 34.57], [1.86, 0.36, 32.37], [7.77, 5.51, 31.11], [1.85, 4.64, 31.1], [1.01, 6.34, 30.01]], "largest_force_eV_per_A": 0.056}, "notes_on_the_results": {"known_limit": "Against measurements of liquid metals on crystals with a gap, this method's works of separation did worse than predicting no change. They are those of ideal, clean faces, and can be many times the measured ones, above all on diamond, SiC and nitrides. Where our DFT code holds a lanthanide's 4f shell in the core, it uses pslibrary's PAW files with an added f projector. That projector was set by agreement with VASP, so a repeat in VASP isn't wholly independent. Where a line on other endings gives only their values, their warnings weren't printed. Such an ending may have a field, charge in its bands, next to no gap or rearranged atoms, as about half of those in a test of junctions did. Our DFT code often warns that a k-mesh, which is shifted off Γ, lacks the crystal's symmetry. For 107 bulk crystals with that warning, the HSE06 gaps were within 0.1 eV of VASP's. Its effect on the slabs is untested.", "warnings": ["The Fermi level has reached r²SCAN's own conduction band, whose carriers hold it back, so the barriers are less sure. The edges are read just behind the relaxed atoms.", "A negative barrier's size isn't reliable, since the edges were corrected after the charge had settled, and the k-mesh misses the band's extremum. It means that there is little or no barrier, and that the other is about the gap."]}, "run_times": ["structure search with the learned potential PET-MAD and D3 (114 atoms): 148 s on 16 vCPUs (Intel Xeon).", "r²SCAN+rVV10 potentials and edges of a bulk crystal in our DFT code (4 atoms): 6 s on 16 vCPUs (AMD EPYC).", "HSE06 band edges of a bulk crystal in our DFT code (4 atoms): 9 s on 16 vCPUs (AMD EPYC).", "r²SCAN+rVV10 relaxation of a slab in our DFT code, 4 runs (50 to 114 atoms): 111 to 1,106 s each on 16 vCPUs (AMD EPYC).", "r²SCAN+rVV10 single point of a slab in our DFT code, 4 runs (50 to 114 atoms): 102 to 7,177 s each on 16 vCPUs (AMD EPYC, Intel Xeon).", "r²SCAN+rVV10 relaxation of a slab in our DFT code (64 atoms): 96 s on 16 vCPUs (Intel Xeon).", "r²SCAN+rVV10 single point of a slab in our DFT code (64 atoms): 85 s on 16 vCPUs (AMD EPYC)."]}